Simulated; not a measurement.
{"film": "amorphous In–Ga–Zn oxide (In:Ga:Zn = 1:1:2)", "defect": "an added O₂ molecule", "series": "O₂ molecules in amorphous In–Ga–Zn oxide (In:Ga:Zn = 1:1:2), from site to site", "method": "Plane-wave PAW DFT in our DFT code, at the one k-point (¼, ¼, ¼) and at the film's own fixed lattice. r²SCAN found the structures, with the middle of a smooth cutoff at 330 eV in the searches and then at 540 eV. HSE06, DD-PBE0 and HISS are single points at those structures, at 510 eV. DD-PBE0 has 1/ε∞ = 0.28 of exact exchange, by the film's calculated ε∞, and HISS is a double range-separated hybrid. An even number of electrons was relaxed without spin, and then tested for a lower magnetic state in r²SCAN, but not in the hybrids. \"HSE06, relaxed\" is no single point, but has each structure converged again in HSE06. At each charge DFT relaxed starting structures about the site. Where a first round of those gave a form of the wanted sort, with an even number of electrons, a learned potential proposed more. The lowest form of that sort was taken, which needn't be the lowest in the cell. Where hops were searched, it then settled, step by step, into any lower minimum that it reaches with its charge kept, either over less than 0.2 eV or, if that minimum is no hop away, by a way no higher than its lowest hop. The film wasn't annealed about it. The two added O stay bonded: as a molecule at 0, a superoxide at −1 and a peroxide at −2. Unlike other even forms, the molecule was relaxed with spin, as a triplet, and has to keep at least 1.4 of its spin of 2 on its own atoms. Two separate added O may lie lower, and so may the charge −4, as two oxide ions. The first starts lay within about 3.5 Å of the chosen O, and were followed wherever they relaxed to. No dispersion correction was added, which would lower a molecule's energy in the film. Its turning and rattling are treated as harmonic vibrations, which is crude in a wide void. A hop moves the defect by over 1.5 Å, or changes which anions are bonded to each other. It keeps its charge all the way, and in r²SCAN has a barrier back of at least 0.15 eV. Ways on which the charge leaves for a band weren't aimed at, and don't count. A hop may only cross the void that it's in, and leaving that can take several times as much, so the lowest doesn't show how mobile it is. It starts beside its cell's widest void, so the barriers to leaving that are probably higher than those between narrower places. Only the triplet's moves to other voids were aimed at, and at most sites only to those in which the molecule has at least 1.6 of its spin. That shuts out narrow voids, and any where it shares its spin with the film's O. A way counts if it keeps 1.4 at every minimum, though it may have less at a saddle. Splitting, or bonding to the film's O as a singlet, may be easier. A hop's barrier is r²SCAN's highest saddle over the start, with no zero-point energy or correction for images. Where it has several, those within 0.1 eV of that one were tested too, and some lower ones, as where its prefactor is large. Its rate adds the waiting time over any of them that lengthens the wait by a quarter or more in some method. An untested one may still be the slowest. A rate is along that one way, and counts no time in any minimum but the start. A hop's end may fall further. A single hop may be undone, so these aren't the activation energies of diffusion. Climbing-image nudged elastic bands (NEBs) ran towards the likeliest neighbouring minima. A saddle was sought at each hump, and any that converged was relaxed down both sides, until saddles, or NEBs with no hump, joined the two ends, or a few rounds had run. The lowest hops found are given, with each sort of end in turn. Rates are from harmonic transition-state theory with quantum modes and no thermal expansion, times Skodje and Truhlar's tunnelling factor for a parabolic barrier. A prefactor is one saddle's rate divided by exp(−barrier/kT), so it includes the zero-point energy, which the barrier leaves out. Every method's rate has r²SCAN's prefactor, in which any other mode within 15 cm⁻¹ of zero counts as 15. The modes are the whole cell's, at the lower cutoff. Structures and charges are r²SCAN's. A way that was still unjoined after a few rounds of NEBs was dropped, unless those put it under every joined hop, in which case more were run. In, Ga and Zn count as bonded to O, F or N within 2.65, 2.35 and 2.5 Å, and to Cl within 0.35 more. Two anions are bonded within 2.1 Å, or 2.3 with Cl. A metal's count of O leaves out an added O₂. Its bond to O is broken or made if it passes that length by 0.15 Å on both sides.", "film's_making": "The film is modelled by 8 cubic, periodic and stoichiometric cells of 162 atoms, with no surface and no hydrogen of their own. A learned potential cooled each from a melt, at 30 K/ps from 1,900 to 700 K, at no pressure. Most compositions were cooled more slowly, but those like this one then tend to crystallise. r²SCAN relaxed the cells to zero pressure, though a cube keeps a shear stress of about 1 GPa, and aged them: it put a vacancy (neutral, and +2) or a proton at each O, or a hydride beside each metal atom, relaxed, undid that and relaxed again, and kept any form that was over 0.04 eV lower with no O–O or metal–metal bond. A wider search can still find lower ones. A sputtered or ALD film isn't made so, and its structure may differ.", "known_errors": "At 14 sites of seven such defects in two compositions, r²SCAN's search was repeated with about twice the starts and paths. Two, of F and Cl in an O's place, found lower starts and hadn't ended. Of the others' 14 lowest barriers, eight stayed within 0.05 eV, and six fell, by 3 to 23%, so a lower hop is often missed. Converged again in cells four times as large, in r²SCAN at the lower cutoff, 13 barriers moved by 0.06 eV (root mean square; 4% of their mean), and one of them by about 20%. Another, which moves 26 atoms, didn't converge there. At the same structures, 94 r²SCAN barriers, none of them O₂'s, differed in VASP by 0.05 eV (root mean square; 4% of their mean), and the oxide ion's by 9%. Against the RPA at the same structures, 131 barriers of F, Cl, N₂ and the oxide ion differed by 8% in r²SCAN, 4% in HSE06, 5% in DD-PBE0 and 14% in HISS (root mean squares, over their mean of 1.3 eV). These defects' prefactors weren't tested, and nor was the harmonic approximation.", "lab_check": "We know of no measured barrier or rate that is surely this defect's, so these values are unchecked.", "cell": {"atoms": "In18 Ga18 Zn36 O90", "side_Å": 12.61, "film's_density_g/cm³": 5.67}, "site": "cell 3, site 75, an O that was chosen beside its cell's widest void", "charges": [{"charge": "0", "start": {"it_is": "a triplet O₂ molecule", "bonds": ["O–O at 1.207 Å"], "its_anions": [{"atom": "O", "its_metals_(and_how_many_O_each_has)": "none", "Bader_charge_e": -0.09, "spin": 0.87}, {"atom": "O", "its_metals_(and_how_many_O_each_has)": "none", "Bader_charge_e": -0.04, "spin": 0.94}]}, "other_charges'_lowest_forms,_with_electrons_at_the_conduction_edge": {"−1": {"away_Å": 0.7, "over_this_start,_with_that_move_but_no_barrier_eV": {"r²SCAN": -0.34, "HSE06": -0.57, "DD-PBE0": -0.98, "HISS": -0.99, "HSE06, relaxed": -0.61}}, "−2": {"away_Å": 1.0, "over_this_start,_with_that_move_but_no_barrier_eV": {"r²SCAN": -0.34, "HSE06": -0.64, "DD-PBE0": -1.45, "HISS": -1.39, "HSE06, relaxed": -0.73}}}, "search": "12 relaxations at neighbouring places, 3 NEBs and 2 saddles, some of which may be the same", "hops": [{"hop": "O₂ moves to another place", "its_move_Å": 5.17, "saddles_on_the_way": 2, "film's_change": {"furthest_move": "O by 6.01 Å", "move_over_0.5_Å": "3 O", "bonds_made": "1 Zn–O"}, "saddle": {"its_unstable_mode_moves_most": "O", "bonds": ["O–O at 1.242 Å"], "its_anions": [{"atom": "O", "its_metals_(and_how_many_O_each_has)": "Zn at 2.19 Å (3 O)", "Bader_charge_e": -0.05, "spin": 0.92}, {"atom": "O", "its_metals_(and_how_many_O_each_has)": "Zn at 2.24 Å (3 O)", "Bader_charge_e": -0.16, "spin": 0.79}], "moving_O's_metals": "Zn at 2.19 Å (3 O)", "atoms_within_3.5_Å_of_the_moving_O_xyz": "O 0.00 0.00 0.00; O -0.35 0.68 0.98; Zn 1.83 0.22 1.19; O -2.03 0.13 -1.00; O 1.07 -1.39 1.97; O 1.16 2.45 -0.59; Ga -1.51 1.76 -1.67; O 2.90 0.16 -0.39; Ga -2.91 0.02 0.63; Zn 0.68 -3.03 0.85; O 1.30 -1.20 -2.77; Zn -0.76 -1.43 2.87; O -2.45 -1.31 1.82; O -0.33 1.68 -3.04", "imaginary_wavenumber_cm⁻¹": 94}, "end": {"it_is": "a triplet O₂ molecule", "bonds": ["O–O at 1.219 Å"], "its_anions": [{"atom": "O", "its_metals_(and_how_many_O_each_has)": "Zn at 2.36 Å (5 O)", "Bader_charge_e": -0.09, "spin": 0.88}, {"atom": "O", "its_metals_(and_how_many_O_each_has)": "Zn at 2.41 Å (4 O)", "Bader_charge_e": -0.12, "spin": 0.81}]}, "end_over_the_start_eV": {"r²SCAN": 0.36, "HSE06": 0.53, "DD-PBE0": 0.55, "HISS": 0.69, "HSE06, relaxed": 0.49}, "barrier_eV": {"r²SCAN": 1.49, "HSE06": 1.76, "DD-PBE0": 1.81, "HISS": 2.03, "HSE06, relaxed": 1.74}, "barrier's_range_across_methods": {"eV": 0.54, "percent_of_their_mean": 30}, "zero-point_change_eV": -0.05, "rates": {"100 °C": {"prefactor_THz": 76.0, "log10_of_the_rate_per_second": {"r²SCAN": -6.3, "HSE06": -9.9, "DD-PBE0": -10.5, "HISS": -13.5, "HSE06, relaxed": -9.6}, "range_in_decades": 7.2}, "250 °C": {"prefactor_THz": 59.0, "log10_of_the_rate_per_second": {"r²SCAN": -0.6, "HSE06": -3.2, "DD-PBE0": -3.6, "HISS": -5.8, "HSE06, relaxed": -2.9}, "range_in_decades": 5.2}, "400 °C": {"prefactor_THz": 52.0, "log10_of_the_rate_per_second": {"r²SCAN": 2.5, "HSE06": 0.5, "DD-PBE0": 0.2, "HISS": -1.5, "HSE06, relaxed": 0.7}, "range_in_decades": 4.0}}}], "notes": ["In r²SCAN, HSE06, DD-PBE0, HISS and relaxed HSE06, another charge's lowest form lies under the top of every hop that was found, so it may sooner change its charge in a film that has free electrons. Doing so in place may take more."]}], "note_on_the_runs": "A run of rough relaxations has up to four, with the time of all and the steps of the longest.", "run_times": ["rough r²SCAN relaxations of a search, in our DFT code, 3 runs (164 atoms): 699 to 1,570 s each on 8 vCPUs (AMD EPYC, Intel Xeon).", "rough r²SCAN bands, with their saddles and descents, in our DFT code, 3 runs (164 atoms): 1,234 to 3,955 s each on 8 vCPUs (AMD EPYC, Intel Xeon).", "r²SCAN saddle search and single point, in our DFT code (164 atoms): 1,320 s on 16 vCPUs (Intel Xeon).", "single points in HSE06, DD-PBE0, HISS, with the search for lower states, in our DFT code, 2 runs (164 atoms): 215 to 344 s each on one H100.", "HSE06 saddle search and single point, in our DFT code (164 atoms): 145 s on one H100.", "r²SCAN relaxation and single point, in our DFT code (164 atoms): 3,836 s on 16 vCPUs (Intel Xeon).", "HSE06 relaxation and single point, in our DFT code (164 atoms): 54 s on one H100.", "the whole cell's rough r²SCAN force constants, by finite differences, in our DFT code, 2 runs (164 atoms): 289 to 303 s each on one H100."]}